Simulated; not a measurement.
{"formula": "BeSc6Br10", "space_group": "P-1", "property": "Bader charges", "method": {"name": "r²SCAN+rVV10, with Bader's analysis of the density", "program": "our DFT code", "known_error": "In our tests on over 100 crystals, our DFT code's and VASP's mean charges of an element differed by 0.01 e in the median, and by about 0.3 e at most, in perchlorates, where our DFT code's match a calculation with all the electrons."}, "notes": ["Sites are numbered by element in the order of the structure's list, and are given only where an element's atoms differ by 0.05 e or more.", "A Bader charge is not an oxidation state: in a salt it's usually smaller, and in an alloy it also counts how the atoms share the space.", "Our own script averages the atoms' charges, and gives any maximum of the density on a bond between two like atoms of a non-metal or metalloid to those atoms.", "The remaining notes are on the crystal's structure and ground state.", "r²SCAN+rVV10 can choose the wrong magnetic order, or give one to a crystal that really has none."], "caution": "The crystal's structure or ground state is in some doubt; see the notes after the results.", "values": {"mean_charges_e": {"Be": -2.02, "Sc": 1.57, "Br": -0.74}, "charges_of_unlike_sites_e": {"Br1": -0.74, "Br2": -0.73, "Br3": -0.74, "Br4": -0.69, "Br5": -0.78}, "mean_basin_volumes_Å3": {"Be": 23.2, "Sc": 12.1, "Br": 34.2}}, "structure": {"cell": {"a": 6.702, "b": 8.489, "c": 8.547, "alpha": 107.52, "beta": 96.95, "gamma": 104.79}, "sites": [["Be", "1a", 0, 0, 0], ["Sc", "2i", 0.0303, 0.7044, 0.9117], ["Sc", "2i", 0.1145, 0.04, 0.7499], ["Sc", "2i", 0.3599, 0.1305, 0.174], ["Br", "2i", 0.0889, 0.3696, 0.8192], ["Br", "2i", 0.2071, 0.7357, 0.647], ["Br", "2i", 0.2664, 0.0894, 0.4632], ["Br", "2i", 0.3557, 0.4541, 0.2725], ["Br", "2i", 0.4543, 0.8163, 0.0907]], "relaxed_in": "r²SCAN+rVV10", "starting_structure": "a guess, made by putting other elements into another crystal's structure, and relaxing or resizing it with learned potentials"}, "ground_state": {"method": "r²SCAN+rVV10", "program": "our DFT code", "energy_above_hull_meV_per_atom": 8, "magnetic_order": "antiferromagnetic"}, "notes_on_the_results": {"notes": ["The remaining notes are on the crystal's structure and ground state.", "In r²SCAN+rVV10, a gap as narrow as this crystal's is often half the real one, or less."]}, "run_times": {"this_property": ["Our DFT code, r²SCAN+rVV10 single point with Bader charges (34 atoms, 120 k-points, spin-polarised): 4.4 min on 16 vCPUs (Intel Xeon)."]}}